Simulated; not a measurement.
{"series": "Thermal ALD on Ir(111) from Ir(CH2CHCHCH2)Cp", "what_changes": "the co-reactant", "about": "These values are gathered from the members' own records, and the series may have further members that aren't given here. A pair of members is compared in the methods that have both. The methods disagree on it if two put it in opposite orders, each by more than any stated margin, and it's otherwise too close to tell if one is within that margin. Signs are counted likewise. A percentage is null where the mean size is within the margin. Agreement between methods doesn't show that they're right.", "quantities": [{"quantity": "the lowest temperature at which the film grows, limited or not, in K", "methods_and_checks": ["Our own mean-field simulations of thermal ALD on one face of the film, every 25 °C from 50 to 650 °C, with rate constants from plane-wave DFT: rev-vdW-DF2's structures and vibrations, and each functional's single points. Doses are 10 Pa of the precursor for 2 s and 100 Pa of each co-reactant for 10 s. optB88-vdW is close kin to rev-vdW-DF2, and RPBE has no dispersion, which can give a molecule a false barrier to landing. The model has only the film's own surface and buries free carbon only where a quantity says so, so it can miss the decomposition that ends a real window. It assumes that by-products never return, so that an uphill cycle can run, that a dose of Si or B limits itself, and that just one layer of a compound film can react in a cycle, and mixes freely. It also assumes that H and a co-reactant's own species don't crowd the precursor's, though in DFT's layers they do. Many windows rest on that, so a note gives rev-vdW-DF2's value with shared crowding where it differs. Each cycle has its own list of steps, whose choice can change a carbon-bearing precursor's growth hundreds of times, and decide whether there is any. A full layer can jam, since a step's products need their whole size in it, which can give a false lack of growth. Growth can be very sensitive to those sizes: making one residue 7% smaller cut one cycle's a hundredfold, and giving fragments that differ only in H their own sizes, in place of one, moved some onsets by over 200 K, in several functionals alike. Growth counts as the film's where it's near its composition, the precursor doesn't go on depositing with its residues, and no one foreign solid stays favoured, with over one atom a nm² of its foreign elements on the face, through all the doses (in unlimited growth, the precursor's) of the last cycle, or of most of the last ones where they swing. One usually is after some dose, so a real film may be impure. Growth doesn't count as self-limited where a longer dose of the precursor, or of a co-reactant with Al or Zn, was found to raise the deposit steeply, to several layers. All four functionals put every checked deposition from a halide, a carbonyl or RuO4 too far uphill, by about half of its enthalpy's mean size, so a lack of growth, or etching, may be false even where they agree. This model missed our pass mark against published processes (70% of each outcome right, and temperatures within 50 K, better than guessing their median and 75% in order). So did an earlier version, whose cases guided its changes. It ran at its own doses, on flat faces, and is fitted to no case, but wasn't built blind to any. Growth counted, self-limited or not, at any temperature that the paper tried, unless one foreign solid stayed favoured. The figures are rev-vdW-DF2's. Its new cases are too few for a pass. Of 6 processes that grew the metal, it grew it in 3, but all of those are just old cases with one more dose. In 6 that grew an oxide or a nitride, it grew no metal, but nothing else either. For 7 precursors, its temperatures of decomposition were a mean 219 K from the published ones (42% of the absolute temperature; +162 K with its sign), or 120 K (23%; +40 K) if their carbon can become graphite, against 85 K for guessing their median. Many of the published ones are only upper bounds, and one is disputed. On the old cases, which are no test of the changes, it grew the metal in 19 of the 24 that did (RPBE in 4, and rev-vdW-DF2 in 2 if every adsorbate crowds every other), and wrongly in 3 of the 11 that didn't. It was off by 78 K (16%; +58 K) in 18 lowest reported temperatures of growth, against 47 K for guessing, and by 267 K (50%; +255 K) in 8 of decomposition, or 126 K (24%; +37 K) with graphite, against 86 K. Temperatures outside 50 to 650 °C count as those ends, and without graphite 9 of the 15 precursors didn't decompose below 650 °C. Most of the processes that grew the metal burn the ligands of Ru, Rh or Ir, and none confirms the model's growth from a chloride, or of a silicide or an aluminide. The model also missed our pass mark on published processes for Co, Cu, Ni, Pt, W and four nitrides, with no silicide or aluminide among them. They were listed beforehand, but the model was then changed after runs on closely related cycles, and a few weren't calculated. In rev-vdW-DF2 it grew the metal in 13 of 15 that did (7 if every adsorbate crowds every other, and 4 in RPBE), though two of those were only a Cu precursor's own decomposition. The count stayed at 13 until more of nitrogen's steps were added, which made it 14, but that came after these results had been seen, so the gain is no test. It grew the metal in just 2 of 12 more that had been set aside as poorer tests. It grew a conducting nitride in 2 of 10 that did, and only from 450 °C. Of 28 that gave an oxide, another nitride or nothing, it wrongly grew the conductor in 11 (4 with that crowding), and nothing in 14. With O₂ or O₃ as the only co-reactant, all 12 processes of Co, Cu, Ni and W really gave oxides, but it gave the metal in 7. It was off by a mean 122 K (23% of the absolute temperature; +89 K with its sign) in 11 lowest reported temperatures of growth, most of all on the nitrides, against 79 K for guessing their median. In 11 temperatures of decomposition, many only bounds and none on Cu or Ni, it was off by 264 K (51%; +264 K), or 135 K (26%; +84 K) with graphite, against 66 K. Those figures count as 650 °C the 2 that didn't grow below that, and the 7 that didn't decompose (1 with graphite)."], "members": [{"member": "(CH3)2NNH2", "note": "None up to 923 K in rev-vdW-DF2, r²SCAN+rVV10, optB88-vdW and RPBE. With shared crowding, 748 K. The cycles already deposit from 698 K in rev-vdW-DF2 (solid C), 698 K in r²SCAN+rVV10 (solid C) and 698 K in optB88-vdW (solid C), and only the favouring of that solid keeps this from counting. How much of it would form wasn't calculated. The precursor's carbon has no sink in the model's main runs, so any that stays shuts the face, and limits the growth by assumption. A lack of deposition by the precursor alone, or a window's upper end, is therefore no sign that it's stable. In the other limit, if its carbon can also become graphite with no barrier, which may be too easy, the precursor alone first goes on depositing at 475 °C in rev-vdW-DF2. Only bare C atoms and chains become graphite, so any other fragments can jam the face, and delay that by over 100 K."}, {"member": "(CH3)3CNH2", "note": "None up to 923 K in rev-vdW-DF2, r²SCAN+rVV10, optB88-vdW and RPBE. The cycles already deposit from 823 K in rev-vdW-DF2 (solid C), 848 K in r²SCAN+rVV10 (solid C) and 798 K in optB88-vdW (solid C), and only the favouring of that solid keeps this from counting. How much of it would form wasn't calculated. The precursor's carbon has no sink in the model's main runs, so any that stays shuts the face, and limits the growth by assumption. A lack of deposition by the precursor alone, or a window's upper end, is therefore no sign that it's stable. In the other limit, if its carbon can also become graphite with no barrier, which may be too easy, the precursor alone first goes on depositing at 475 °C in rev-vdW-DF2. Only bare C atoms and chains become graphite, so any other fragments can jam the face, and delay that by over 100 K."}, {"member": "CH3CH(CH3)OH", "note": "None up to 923 K in rev-vdW-DF2, r²SCAN+rVV10, optB88-vdW and RPBE. The cycles already deposit from 848 K in rev-vdW-DF2 (solid C), 848 K in r²SCAN+rVV10 (solid C) and 798 K in optB88-vdW (solid C), and only the favouring of that solid keeps this from counting. How much of it would form wasn't calculated. The precursor's carbon has no sink in the model's main runs, so any that stays shuts the face, and limits the growth by assumption. A lack of deposition by the precursor alone, or a window's upper end, is therefore no sign that it's stable. In the other limit, if its carbon can also become graphite with no barrier, which may be too easy, the precursor alone first goes on depositing at 475 °C in rev-vdW-DF2. Only bare C atoms and chains become graphite, so any other fragments can jam the face, and delay that by over 100 K."}, {"member": "CH3CH2I and then H2", "note": "None up to 923 K in rev-vdW-DF2, optB88-vdW and RPBE. How much of it would form wasn't calculated. The precursor's carbon has no sink in the model's main runs, so any that stays shuts the face, and limits the growth by assumption. A lack of deposition by the precursor alone, or a window's upper end, is therefore no sign that it's stable. In the other limit, if its carbon can also become graphite with no barrier, which may be too easy, the precursor alone first goes on depositing at 475 °C in rev-vdW-DF2. Only bare C atoms and chains become graphite, so any other fragments can jam the face, and delay that by over 100 K.", "r²SCAN+rVV10": 523.0}, {"member": "CH3CH2OH", "note": "None up to 923 K in rev-vdW-DF2, r²SCAN+rVV10, optB88-vdW and RPBE. The cycles already deposit from 823 K in rev-vdW-DF2 (solid C), 848 K in r²SCAN+rVV10 (solid C) and 798 K in optB88-vdW (solid C), and only the favouring of that solid keeps this from counting. How much of it would form wasn't calculated. The precursor's carbon has no sink in the model's main runs, so any that stays shuts the face, and limits the growth by assumption. A lack of deposition by the precursor alone, or a window's upper end, is therefore no sign that it's stable. In the other limit, if its carbon can also become graphite with no barrier, which may be too easy, the precursor alone first goes on depositing at 475 °C in rev-vdW-DF2. Only bare C atoms and chains become graphite, so any other fragments can jam the face, and delay that by over 100 K."}, {"member": "CH3OH", "note": "None up to 923 K in rev-vdW-DF2, r²SCAN+rVV10, optB88-vdW and RPBE. The cycles already deposit from 798 K in rev-vdW-DF2 (solid C), 848 K in r²SCAN+rVV10 (solid C) and 748 K in optB88-vdW (solid C), and only the favouring of that solid keeps this from counting. How much of it would form wasn't calculated. The precursor's carbon has no sink in the model's main runs, so any that stays shuts the face, and limits the growth by assumption. A lack of deposition by the precursor alone, or a window's upper end, is therefore no sign that it's stable. In the other limit, if its carbon can also become graphite with no barrier, which may be too easy, the precursor alone first goes on depositing at 475 °C in rev-vdW-DF2. Only bare C atoms and chains become graphite, so any other fragments can jam the face, and delay that by over 100 K."}, {"member": "H2", "note": "None up to 923 K in rev-vdW-DF2, optB88-vdW and RPBE. How much of it would form wasn't calculated. The precursor's carbon has no sink in the model's main runs, so any that stays shuts the face, and limits the growth by assumption. A lack of deposition by the precursor alone, or a window's upper end, is therefore no sign that it's stable. In the other limit, if its carbon can also become graphite with no barrier, which may be too easy, the precursor alone first goes on depositing at 475 °C in rev-vdW-DF2. Only bare C atoms and chains become graphite, so any other fragments can jam the face, and delay that by over 100 K.", "r²SCAN+rVV10": 523.0}, {"member": "H2O", "note": "None up to 923 K in RPBE. With shared crowding, none. The cycles already deposit from 648 K in optB88-vdW (solid C), and only the favouring of that solid keeps this from counting. How much of it would form wasn't calculated. At 400 °C, in most or all of the last cycles, rev-vdW-DF2 favours solid C after Ir(CH2CHCHCH2)Cp, by 0.93 eV an atom. The model keeps such atoms on top, for another dose to remove, so a real film may be less pure, or that solid. The precursor's carbon has no sink in the model's main runs, so any that stays shuts the face, and limits the growth by assumption. A lack of deposition by the precursor alone, or a window's upper end, is therefore no sign that it's stable. In the other limit, if its carbon can also become graphite with no barrier, which may be too easy, the precursor alone first goes on depositing at 475 °C in rev-vdW-DF2. Only bare C atoms and chains become graphite, so any other fragments can jam the face, and delay that by over 100 K.", "rev-vdW-DF2": 673.0, "r²SCAN+rVV10": 673.0, "optB88-vdW": 673.0}, {"member": "H2O2", "note": "None up to 923 K in RPBE. With shared crowding, none. At 350 °C rev-vdW-DF2 favours solid C after Ir(CH2CHCHCH2)Cp, by 1.20 eV an atom; and IrO2 after H2O2, by 0.39 eV an atom. The model keeps such atoms on top, for another dose to remove, so a real film may be less pure, or that solid. The precursor's carbon has no sink in the model's main runs, so any that stays shuts the face, and limits the growth by assumption. A lack of deposition by the precursor alone, or a window's upper end, is therefore no sign that it's stable. In the other limit, if its carbon can also become graphite with no barrier, which may be too easy, the precursor alone first goes on depositing at 475 °C in rev-vdW-DF2. Only bare C atoms and chains become graphite, so any other fragments can jam the face, and delay that by over 100 K. IrO2 or IrO3 leaves as fast as its vapour pressure in the model allows at 325 to 600 and 650 °C in rev-vdW-DF2; 500 to 650 °C in r²SCAN+rVV10; 325 to 650 °C in optB88-vdW. That rate is an upper bound, and the pressure can be several powers of ten off, so any etching, onset or end of growth there is unsure. Up to 400 °C the film is etched as IrO3 in only some functionals (400 °C in rev-vdW-DF2; 100 to 400 °C in RPBE), so that may be their error. At 100 °C that gas's vapour pressure is about 1e-16 Pa in rev-vdW-DF2, 1e-25 Pa in r²SCAN+rVV10, 1e-17 Pa in optB88-vdW and 1e3 Pa in RPBE.", "r²SCAN+rVV10": 598.0}, {"member": "HCHO", "note": "None up to 923 K in rev-vdW-DF2, r²SCAN+rVV10, optB88-vdW and RPBE. The cycles already deposit from 723 K in rev-vdW-DF2 (solid C), 848 K in r²SCAN+rVV10 (solid C) and 723 K in optB88-vdW (solid C), and only the favouring of that solid keeps this from counting. How much of it would form wasn't calculated. The precursor's carbon has no sink in the model's main runs, so any that stays shuts the face, and limits the growth by assumption. A lack of deposition by the precursor alone, or a window's upper end, is therefore no sign that it's stable. In the other limit, if its carbon can also become graphite with no barrier, which may be too easy, the precursor alone first goes on depositing at 475 °C in rev-vdW-DF2. Only bare C atoms and chains become graphite, so any other fragments can jam the face, and delay that by over 100 K."}, {"member": "HCOOH", "note": "None up to 923 K in RPBE. The cycles already deposit from 748 K in rev-vdW-DF2 (solid C), 748 K in r²SCAN+rVV10 (solid C) and 698 K in optB88-vdW (solid C), and only the favouring of that solid keeps this from counting. How much of it would form wasn't calculated. The precursor's carbon has no sink in the model's main runs, so any that stays shuts the face, and limits the growth by assumption. A lack of deposition by the precursor alone, or a window's upper end, is therefore no sign that it's stable. In the other limit, if its carbon can also become graphite with no barrier, which may be too easy, the precursor alone first goes on depositing at 475 °C in rev-vdW-DF2. Only bare C atoms and chains become graphite, so any other fragments can jam the face, and delay that by over 100 K. At 500 °C in rev-vdW-DF2 the cycles don't settle, but swing, and their mean is given. Such swings need the model's uniform layer, and may not be real.", "rev-vdW-DF2": 773.0, "r²SCAN+rVV10": 798.0, "optB88-vdW": 723.0}, {"member": "HI and then H2", "note": "None up to 923 K in rev-vdW-DF2, optB88-vdW and RPBE. With shared crowding, 723 K. How much of it would form wasn't calculated. The precursor's carbon has no sink in the model's main runs, so any that stays shuts the face, and limits the growth by assumption. A lack of deposition by the precursor alone, or a window's upper end, is therefore no sign that it's stable. In the other limit, if its carbon can also become graphite with no barrier, which may be too easy, the precursor alone first goes on depositing at 475 °C in rev-vdW-DF2. Only bare C atoms and chains become graphite, so any other fragments can jam the face, and delay that by over 100 K.", "r²SCAN+rVV10": 523.0}, {"member": "N2H4", "note": "None up to 923 K in RPBE. With shared crowding, 748 K. The cycles already deposit from 673 K in rev-vdW-DF2 (solid C) and 598 K in r²SCAN+rVV10 (solid C), and only the favouring of that solid keeps this from counting. How much of it would form wasn't calculated. The precursor's carbon has no sink in the model's main runs, so any that stays shuts the face, and limits the growth by assumption. A lack of deposition by the precursor alone, or a window's upper end, is therefore no sign that it's stable. In the other limit, if its carbon can also become graphite with no barrier, which may be too easy, the precursor alone first goes on depositing at 475 °C in rev-vdW-DF2. Only bare C atoms and chains become graphite, so any other fragments can jam the face, and delay that by over 100 K. Near or below the simulated amounts of NH*, DFT's layers rebuild the face or react, so their saturation is unsure, and a real face may go on reacting.", "rev-vdW-DF2": 698.0, "r²SCAN+rVV10": 673.0, "optB88-vdW": 673.0}, {"member": "N2O", "note": "None up to 923 K in RPBE. With shared crowding, none. The cycles already deposit from 548 K in optB88-vdW (solid C), and only the favouring of that solid keeps this from counting. How much of it would form wasn't calculated. At 350 °C rev-vdW-DF2 favours solid C after Ir(CH2CHCHCH2)Cp, by 1.20 eV an atom; and IrO2 after N2O, by 0.17 eV an atom. The model keeps such atoms on top, for another dose to remove, so a real film may be less pure, or that solid. The precursor's carbon has no sink in the model's main runs, so any that stays shuts the face, and limits the growth by assumption. A lack of deposition by the precursor alone, or a window's upper end, is therefore no sign that it's stable. In the other limit, if its carbon can also become graphite with no barrier, which may be too easy, the precursor alone first goes on depositing at 475 °C in rev-vdW-DF2. Only bare C atoms and chains become graphite, so any other fragments can jam the face, and delay that by over 100 K. IrO3 leaves as fast as its vapour pressure in the model allows at 325 to 400 °C in rev-vdW-DF2; 500 to 625 °C in r²SCAN+rVV10; 325 to 475 °C in optB88-vdW. That rate is an upper bound, and the pressure can be several powers of ten off, so any etching, onset or end of growth there is unsure. Up to 400 °C the film is etched as IrO3 in only some functionals (400 °C in rev-vdW-DF2; 350 to 400 °C in RPBE), so that may be their error. At 350 °C that gas's vapour pressure is about 1e-5 Pa in rev-vdW-DF2, 1e-10 Pa in r²SCAN+rVV10, 1e-6 Pa in optB88-vdW and 1e6 Pa in RPBE.", "r²SCAN+rVV10": 598.0}, {"member": "NH3", "note": "None up to 923 K in RPBE. With shared crowding, none. The cycles already deposit from 698 K in r²SCAN+rVV10 (solid C), and only the favouring of that solid keeps this from counting. How much of it would form wasn't calculated. At 450 °C rev-vdW-DF2 favours solid C after Ir(CH2CHCHCH2)Cp, by 1.03 eV an atom. The model keeps such atoms on top, for another dose to remove, so a real film may be less pure, or that solid. The precursor's carbon has no sink in the model's main runs, so any that stays shuts the face, and limits the growth by assumption. A lack of deposition by the precursor alone, or a window's upper end, is therefore no sign that it's stable. In the other limit, if its carbon can also become graphite with no barrier, which may be too easy, the precursor alone first goes on depositing at 475 °C in rev-vdW-DF2. Only bare C atoms and chains become graphite, so any other fragments can jam the face, and delay that by over 100 K.", "rev-vdW-DF2": 723.0, "r²SCAN+rVV10": 723.0, "optB88-vdW": 698.0}, {"member": "NH3 and then H2", "note": "None up to 923 K in RPBE. With shared crowding, none. How much of it would form wasn't calculated. The precursor's carbon has no sink in the model's main runs, so any that stays shuts the face, and limits the growth by assumption. A lack of deposition by the precursor alone, or a window's upper end, is therefore no sign that it's stable. In the other limit, if its carbon can also become graphite with no barrier, which may be too easy, the precursor alone first goes on depositing at 475 °C in rev-vdW-DF2. Only bare C atoms and chains become graphite, so any other fragments can jam the face, and delay that by over 100 K.", "rev-vdW-DF2": 723.0, "r²SCAN+rVV10": 523.0, "optB88-vdW": 698.0}, {"member": "O2", "note": "None up to 923 K in RPBE. With shared crowding, none. At 350 °C rev-vdW-DF2 favours solid C after Ir(CH2CHCHCH2)Cp, by 1.20 eV an atom; and IrO2 after O2, by 0.38 eV an atom. The model keeps such atoms on top, for another dose to remove, so a real film may be less pure, or that solid. The precursor's carbon has no sink in the model's main runs, so any that stays shuts the face, and limits the growth by assumption. A lack of deposition by the precursor alone, or a window's upper end, is therefore no sign that it's stable. In the other limit, if its carbon can also become graphite with no barrier, which may be too easy, the precursor alone first goes on depositing at 475 °C in rev-vdW-DF2. Only bare C atoms and chains become graphite, so any other fragments can jam the face, and delay that by over 100 K. IrO2 or IrO3 leaves as fast as its vapour pressure in the model allows at 325 to 650 °C in rev-vdW-DF2; 500 to 650 °C in r²SCAN+rVV10; 325 to 650 °C in optB88-vdW. That rate is an upper bound, and the pressure can be several powers of ten off, so any etching, onset or end of growth there is unsure. Up to 400 °C the film is etched as IrO3 in only some functionals (400 °C in rev-vdW-DF2; 50 to 400 °C in RPBE), so that may be their error. At 50 °C that gas's vapour pressure is about 1e-21 Pa in rev-vdW-DF2, 1e-30 Pa in r²SCAN+rVV10, 1e-22 Pa in optB88-vdW and 1e2 Pa in RPBE.", "r²SCAN+rVV10": 598.0}, {"member": "O2 and then CH3OH", "note": "None up to 923 K in optB88-vdW and RPBE. With shared crowding, none. The cycles already deposit from 523 K in r²SCAN+rVV10 (solid C) and 548 K in optB88-vdW (solid C), and only the favouring of that solid keeps this from counting. How much of it would form wasn't calculated. At 275 °C rev-vdW-DF2 favours solid C after Ir(CH2CHCHCH2)Cp, by 0.97 eV an atom; and IrO2 after O2, by 0.43 eV an atom; and C after CH3OH, by 0.63 eV an atom. The model keeps such atoms on top, for another dose to remove, so a real film may be less pure, or that solid. The precursor's carbon has no sink in the model's main runs, so any that stays shuts the face, and limits the growth by assumption. A lack of deposition by the precursor alone, or a window's upper end, is therefore no sign that it's stable. In the other limit, if its carbon can also become graphite with no barrier, which may be too easy, the precursor alone first goes on depositing at 475 °C in rev-vdW-DF2. Only bare C atoms and chains become graphite, so any other fragments can jam the face, and delay that by over 100 K. IrO2 or IrO3 leaves as fast as its vapour pressure in the model allows at 325 to 650 °C in rev-vdW-DF2; 500 to 650 °C in r²SCAN+rVV10; 325 to 650 °C in optB88-vdW. That rate is an upper bound, and the pressure can be several powers of ten off, so any etching, onset or end of growth there is unsure. Up to 400 °C the film is etched as IrO3 in only some functionals (350 to 400 °C in rev-vdW-DF2; 375 to 400 °C in optB88-vdW; 50 to 400 °C in RPBE), so that may be their error. At 50 °C that gas's vapour pressure is about 1e-21 Pa in rev-vdW-DF2, 1e-30 Pa in r²SCAN+rVV10, 1e-22 Pa in optB88-vdW and 1e2 Pa in RPBE.", "rev-vdW-DF2": 498.0, "r²SCAN+rVV10": 548.0}, {"member": "O2 and then H2", "note": "None up to 923 K in RPBE. With shared crowding, none. The cycles already deposit from 373 K in rev-vdW-DF2 (solid C) and 373 K in optB88-vdW (solid C), and only the favouring of that solid keeps this from counting. How much of it would form wasn't calculated. At 300 °C rev-vdW-DF2 favours solid C after Ir(CH2CHCHCH2)Cp, by 0.95 eV an atom; and IrO2 after O2, by 0.42 eV an atom. The model keeps such atoms on top, for another dose to remove, so a real film may be less pure, or that solid. The precursor's carbon has no sink in the model's main runs, so any that stays shuts the face, and limits the growth by assumption. A lack of deposition by the precursor alone, or a window's upper end, is therefore no sign that it's stable. In the other limit, if its carbon can also become graphite with no barrier, which may be too easy, the precursor alone first goes on depositing at 475 °C in rev-vdW-DF2. Only bare C atoms and chains become graphite, so any other fragments can jam the face, and delay that by over 100 K. IrO2 or IrO3 leaves as fast as its vapour pressure in the model allows at 325 to 650 °C in rev-vdW-DF2; 500 to 650 °C in r²SCAN+rVV10; 325 to 650 °C in optB88-vdW. That rate is an upper bound, and the pressure can be several powers of ten off, so any etching, onset or end of growth there is unsure. Up to 400 °C the film is etched as IrO3 in only some functionals (400 °C in rev-vdW-DF2; 400 °C in optB88-vdW; 50 to 400 °C in RPBE), so that may be their error. At 50 °C that gas's vapour pressure is about 1e-21 Pa in rev-vdW-DF2, 1e-30 Pa in r²SCAN+rVV10, 1e-22 Pa in optB88-vdW and 1e2 Pa in RPBE.", "rev-vdW-DF2": 498.0, "optB88-vdW": 523.0}, {"member": "O2 and then NH3", "note": "None up to 923 K in RPBE. With shared crowding, none. The cycles already deposit from 548 K in r²SCAN+rVV10 (solid C) and 523 K in optB88-vdW (solid C), and only the favouring of that solid keeps this from counting. How much of it would form wasn't calculated. At 300 °C rev-vdW-DF2 favours solid C after Ir(CH2CHCHCH2)Cp, by 0.95 eV an atom; and IrO2 after O2, by 0.42 eV an atom. The model keeps such atoms on top, for another dose to remove, so a real film may be less pure, or that solid. The precursor's carbon has no sink in the model's main runs, so any that stays shuts the face, and limits the growth by assumption. A lack of deposition by the precursor alone, or a window's upper end, is therefore no sign that it's stable. In the other limit, if its carbon can also become graphite with no barrier, which may be too easy, the precursor alone first goes on depositing at 475 °C in rev-vdW-DF2. Only bare C atoms and chains become graphite, so any other fragments can jam the face, and delay that by over 100 K. IrO2 or IrO3 leaves as fast as its vapour pressure in the model allows at 325 to 650 °C in rev-vdW-DF2; 500 to 650 °C in r²SCAN+rVV10; 325 to 650 °C in optB88-vdW. That rate is an upper bound, and the pressure can be several powers of ten off, so any etching, onset or end of growth there is unsure. Up to 400 °C the film is etched as IrO3 in only some functionals (400 °C in rev-vdW-DF2; 400 °C in optB88-vdW; 50 to 400 °C in RPBE), so that may be their error. At 50 °C that gas's vapour pressure is about 1e-21 Pa in rev-vdW-DF2, 1e-30 Pa in r²SCAN+rVV10, 1e-22 Pa in optB88-vdW and 1e2 Pa in RPBE.", "rev-vdW-DF2": 498.0, "optB88-vdW": 548.0}, {"member": "O3", "note": "None up to 923 K in RPBE. With shared crowding, none. At 350 °C rev-vdW-DF2 favours solid C after Ir(CH2CHCHCH2)Cp, by 1.20 eV an atom; and IrO2 after O3, by 0.95 eV an atom. The model keeps such atoms on top, for another dose to remove, so a real film may be less pure, or that solid. The precursor's carbon has no sink in the model's main runs, so any that stays shuts the face, and limits the growth by assumption. A lack of deposition by the precursor alone, or a window's upper end, is therefore no sign that it's stable. In the other limit, if its carbon can also become graphite with no barrier, which may be too easy, the precursor alone first goes on depositing at 475 °C in rev-vdW-DF2. Only bare C atoms and chains become graphite, so any other fragments can jam the face, and delay that by over 100 K. IrO2 or IrO3 leaves as fast as its vapour pressure in the model allows at 325 to 350 and 425 to 650 °C in rev-vdW-DF2; 500 to 650 °C in r²SCAN+rVV10; 325 to 650 °C in optB88-vdW. That rate is an upper bound, and the pressure can be several powers of ten off, so any etching, onset or end of growth there is unsure. Up to 400 °C the film is etched as IrO3 in only some functionals (50 to 400 °C in RPBE), so that may be their error. At 50 °C that gas's vapour pressure is about 1e-21 Pa in rev-vdW-DF2, 1e-30 Pa in r²SCAN+rVV10, 1e-22 Pa in optB88-vdW and 1e2 Pa in RPBE. Near or below the simulated amounts of O*, DFT's layers rebuild the face or react, so their saturation is unsure, and a real face may go on reacting.", "r²SCAN+rVV10": 598.0}, {"member": "O3 and then H2", "note": "None up to 923 K in RPBE. With shared crowding, 498 K. The cycles already deposit from 373 K in rev-vdW-DF2 (solid C) and 373 K in optB88-vdW (solid C), and only the favouring of that solid keeps this from counting. How much of it would form wasn't calculated. At 275 °C rev-vdW-DF2 favours solid C after Ir(CH2CHCHCH2)Cp, by 0.97 eV an atom; and IrO2 after O3, by 1.02 eV an atom. The model keeps such atoms on top, for another dose to remove, so a real film may be less pure, or that solid. The precursor's carbon has no sink in the model's main runs, so any that stays shuts the face, and limits the growth by assumption. A lack of deposition by the precursor alone, or a window's upper end, is therefore no sign that it's stable. In the other limit, if its carbon can also become graphite with no barrier, which may be too easy, the precursor alone first goes on depositing at 475 °C in rev-vdW-DF2. Only bare C atoms and chains become graphite, so any other fragments can jam the face, and delay that by over 100 K. IrO2 or IrO3 leaves as fast as its vapour pressure in the model allows at 325 to 350 and 425 to 650 °C in rev-vdW-DF2; 500 to 650 °C in r²SCAN+rVV10; 325 to 650 °C in optB88-vdW. That rate is an upper bound, and the pressure can be several powers of ten off, so any etching, onset or end of growth there is unsure. At 50 and 150 °C in r²SCAN+rVV10 the cycles don't settle, but swing, and their mean is given. Such swings need the model's uniform layer, and may not be real. Up to 400 °C the film is etched as IrO3 in only some functionals (400 °C in optB88-vdW; 50 to 400 °C in RPBE), so that may be their error. At 50 °C that gas's vapour pressure is about 1e-21 Pa in rev-vdW-DF2, 1e-30 Pa in r²SCAN+rVV10, 1e-22 Pa in optB88-vdW and 1e2 Pa in RPBE.", "rev-vdW-DF2": 448.0, "optB88-vdW": 498.0}, {"member": "chd", "note": "None up to 923 K in rev-vdW-DF2, optB88-vdW and RPBE. With shared crowding, 448 K. How much of it would form wasn't calculated. The precursor's carbon has no sink in the model's main runs, so any that stays shuts the face, and limits the growth by assumption. A lack of deposition by the precursor alone, or a window's upper end, is therefore no sign that it's stable. In the other limit, if its carbon can also become graphite with no barrier, which may be too easy, the precursor alone first goes on depositing at 475 °C in rev-vdW-DF2. Only bare C atoms and chains become graphite, so any other fragments can jam the face, and delay that by over 100 K. ", "r²SCAN+rVV10": 448.0}]}, {"quantity": "the width of the film's window of self-limited growth up to 400 °C, in K (25 for each temperature in it)", "methods_and_checks": ["Our own mean-field simulations of thermal ALD on one face of the film, every 25 °C from 50 to 650 °C, with rate constants from plane-wave DFT: rev-vdW-DF2's structures and vibrations, and each functional's single points. Doses are 10 Pa of the precursor for 2 s and 100 Pa of each co-reactant for 10 s. optB88-vdW is close kin to rev-vdW-DF2, and RPBE has no dispersion, which can give a molecule a false barrier to landing. The model has only the film's own surface and buries free carbon only where a quantity says so, so it can miss the decomposition that ends a real window. It assumes that by-products never return, so that an uphill cycle can run, that a dose of Si or B limits itself, and that just one layer of a compound film can react in a cycle, and mixes freely. It also assumes that H and a co-reactant's own species don't crowd the precursor's, though in DFT's layers they do. Many windows rest on that, so a note gives rev-vdW-DF2's value with shared crowding where it differs. Each cycle has its own list of steps, whose choice can change a carbon-bearing precursor's growth hundreds of times, and decide whether there is any. A full layer can jam, since a step's products need their whole size in it, which can give a false lack of growth. Growth can be very sensitive to those sizes: making one residue 7% smaller cut one cycle's a hundredfold, and giving fragments that differ only in H their own sizes, in place of one, moved some onsets by over 200 K, in several functionals alike. Growth counts as the film's where it's near its composition, the precursor doesn't go on depositing with its residues, and no one foreign solid stays favoured, with over one atom a nm² of its foreign elements on the face, through all the doses (in unlimited growth, the precursor's) of the last cycle, or of most of the last ones where they swing. One usually is after some dose, so a real film may be impure. Growth doesn't count as self-limited where a longer dose of the precursor, or of a co-reactant with Al or Zn, was found to raise the deposit steeply, to several layers. All four functionals put every checked deposition from a halide, a carbonyl or RuO4 too far uphill, by about half of its enthalpy's mean size, so a lack of growth, or etching, may be false even where they agree. This model missed our pass mark against published processes (70% of each outcome right, and temperatures within 50 K, better than guessing their median and 75% in order). So did an earlier version, whose cases guided its changes. It ran at its own doses, on flat faces, and is fitted to no case, but wasn't built blind to any. Growth counted, self-limited or not, at any temperature that the paper tried, unless one foreign solid stayed favoured. The figures are rev-vdW-DF2's. Its new cases are too few for a pass. Of 6 processes that grew the metal, it grew it in 3, but all of those are just old cases with one more dose. In 6 that grew an oxide or a nitride, it grew no metal, but nothing else either. For 7 precursors, its temperatures of decomposition were a mean 219 K from the published ones (42% of the absolute temperature; +162 K with its sign), or 120 K (23%; +40 K) if their carbon can become graphite, against 85 K for guessing their median. Many of the published ones are only upper bounds, and one is disputed. On the old cases, which are no test of the changes, it grew the metal in 19 of the 24 that did (RPBE in 4, and rev-vdW-DF2 in 2 if every adsorbate crowds every other), and wrongly in 3 of the 11 that didn't. It was off by 78 K (16%; +58 K) in 18 lowest reported temperatures of growth, against 47 K for guessing, and by 267 K (50%; +255 K) in 8 of decomposition, or 126 K (24%; +37 K) with graphite, against 86 K. Temperatures outside 50 to 650 °C count as those ends, and without graphite 9 of the 15 precursors didn't decompose below 650 °C. Most of the processes that grew the metal burn the ligands of Ru, Rh or Ir, and none confirms the model's growth from a chloride, or of a silicide or an aluminide. The model also missed our pass mark on published processes for Co, Cu, Ni, Pt, W and four nitrides, with no silicide or aluminide among them. They were listed beforehand, but the model was then changed after runs on closely related cycles, and a few weren't calculated. In rev-vdW-DF2 it grew the metal in 13 of 15 that did (7 if every adsorbate crowds every other, and 4 in RPBE), though two of those were only a Cu precursor's own decomposition. The count stayed at 13 until more of nitrogen's steps were added, which made it 14, but that came after these results had been seen, so the gain is no test. It grew the metal in just 2 of 12 more that had been set aside as poorer tests. It grew a conducting nitride in 2 of 10 that did, and only from 450 °C. Of 28 that gave an oxide, another nitride or nothing, it wrongly grew the conductor in 11 (4 with that crowding), and nothing in 14. With O₂ or O₃ as the only co-reactant, all 12 processes of Co, Cu, Ni and W really gave oxides, but it gave the metal in 7. It was off by a mean 122 K (23% of the absolute temperature; +89 K with its sign) in 11 lowest reported temperatures of growth, most of all on the nitrides, against 79 K for guessing their median. In 11 temperatures of decomposition, many only bounds and none on Cu or Ni, it was off by 264 K (51%; +264 K), or 135 K (26%; +84 K) with graphite, against 66 K. Those figures count as 650 °C the 2 that didn't grow below that, and the 7 that didn't decompose (1 with graphite)."], "members": [{"member": "(CH3)2NNH2", "note": "The precursor's carbon has no sink in the model's main runs, so any that stays shuts the face, and limits the growth by assumption. A lack of deposition by the precursor alone, or a window's upper end, is therefore no sign that it's stable. In the other limit, if its carbon can also become graphite with no barrier, which may be too easy, the precursor alone first goes on depositing at 475 °C in rev-vdW-DF2. Only bare C atoms and chains become graphite, so any other fragments can jam the face, and delay that by over 100 K.", "rev-vdW-DF2": 0.0, "r²SCAN+rVV10": 0.0, "optB88-vdW": 0.0, "RPBE": 0.0}, {"member": "(CH3)3CNH2", "note": "The precursor's carbon has no sink in the model's main runs, so any that stays shuts the face, and limits the growth by assumption. A lack of deposition by the precursor alone, or a window's upper end, is therefore no sign that it's stable. In the other limit, if its carbon can also become graphite with no barrier, which may be too easy, the precursor alone first goes on depositing at 475 °C in rev-vdW-DF2. Only bare C atoms and chains become graphite, so any other fragments can jam the face, and delay that by over 100 K.", "rev-vdW-DF2": 0.0, "r²SCAN+rVV10": 0.0, "optB88-vdW": 0.0, "RPBE": 0.0}, {"member": "CH3CH(CH3)OH", "note": "The precursor's carbon has no sink in the model's main runs, so any that stays shuts the face, and limits the growth by assumption. A lack of deposition by the precursor alone, or a window's upper end, is therefore no sign that it's stable. In the other limit, if its carbon can also become graphite with no barrier, which may be too easy, the precursor alone first goes on depositing at 475 °C in rev-vdW-DF2. Only bare C atoms and chains become graphite, so any other fragments can jam the face, and delay that by over 100 K.", "rev-vdW-DF2": 0.0, "r²SCAN+rVV10": 0.0, "optB88-vdW": 0.0, "RPBE": 0.0}, {"member": "CH3CH2I and then H2", "note": "The precursor's carbon has no sink in the model's main runs, so any that stays shuts the face, and limits the growth by assumption. A lack of deposition by the precursor alone, or a window's upper end, is therefore no sign that it's stable. In the other limit, if its carbon can also become graphite with no barrier, which may be too easy, the precursor alone first goes on depositing at 475 °C in rev-vdW-DF2. Only bare C atoms and chains become graphite, so any other fragments can jam the face, and delay that by over 100 K.", "rev-vdW-DF2": 0.0, "r²SCAN+rVV10": 175.0, "optB88-vdW": 0.0, "RPBE": 0.0}, {"member": "CH3CH2OH", "note": "The precursor's carbon has no sink in the model's main runs, so any that stays shuts the face, and limits the growth by assumption. A lack of deposition by the precursor alone, or a window's upper end, is therefore no sign that it's stable. In the other limit, if its carbon can also become graphite with no barrier, which may be too easy, the precursor alone first goes on depositing at 475 °C in rev-vdW-DF2. Only bare C atoms and chains become graphite, so any other fragments can jam the face, and delay that by over 100 K.", "rev-vdW-DF2": 0.0, "r²SCAN+rVV10": 0.0, "optB88-vdW": 0.0, "RPBE": 0.0}, {"member": "CH3OH", "note": "The precursor's carbon has no sink in the model's main runs, so any that stays shuts the face, and limits the growth by assumption. A lack of deposition by the precursor alone, or a window's upper end, is therefore no sign that it's stable. In the other limit, if its carbon can also become graphite with no barrier, which may be too easy, the precursor alone first goes on depositing at 475 °C in rev-vdW-DF2. Only bare C atoms and chains become graphite, so any other fragments can jam the face, and delay that by over 100 K.", "rev-vdW-DF2": 0.0, "r²SCAN+rVV10": 0.0, "optB88-vdW": 0.0, "RPBE": 0.0}, {"member": "H2", "note": "The precursor's carbon has no sink in the model's main runs, so any that stays shuts the face, and limits the growth by assumption. A lack of deposition by the precursor alone, or a window's upper end, is therefore no sign that it's stable. In the other limit, if its carbon can also become graphite with no barrier, which may be too easy, the precursor alone first goes on depositing at 475 °C in rev-vdW-DF2. Only bare C atoms and chains become graphite, so any other fragments can jam the face, and delay that by over 100 K.", "rev-vdW-DF2": 0.0, "r²SCAN+rVV10": 175.0, "optB88-vdW": 0.0, "RPBE": 0.0}, {"member": "H2O", "note": "With shared crowding, 0 K. At 400 °C, in most or all of the last cycles, rev-vdW-DF2 favours solid C after Ir(CH2CHCHCH2)Cp, by 0.93 eV an atom. The model keeps such atoms on top, for another dose to remove, so a real film may be less pure, or that solid. The precursor's carbon has no sink in the model's main runs, so any that stays shuts the face, and limits the growth by assumption. A lack of deposition by the precursor alone, or a window's upper end, is therefore no sign that it's stable. In the other limit, if its carbon can also become graphite with no barrier, which may be too easy, the precursor alone first goes on depositing at 475 °C in rev-vdW-DF2. Only bare C atoms and chains become graphite, so any other fragments can jam the face, and delay that by over 100 K.", "rev-vdW-DF2": 25.0, "r²SCAN+rVV10": 25.0, "optB88-vdW": 25.0, "RPBE": 0.0}, {"member": "H2O2", "note": "With shared crowding, 0 K. At 350 °C rev-vdW-DF2 favours solid C after Ir(CH2CHCHCH2)Cp, by 1.20 eV an atom; and IrO2 after H2O2, by 0.39 eV an atom. The model keeps such atoms on top, for another dose to remove, so a real film may be less pure, or that solid. The precursor's carbon has no sink in the model's main runs, so any that stays shuts the face, and limits the growth by assumption. A lack of deposition by the precursor alone, or a window's upper end, is therefore no sign that it's stable. In the other limit, if its carbon can also become graphite with no barrier, which may be too easy, the precursor alone first goes on depositing at 475 °C in rev-vdW-DF2. Only bare C atoms and chains become graphite, so any other fragments can jam the face, and delay that by over 100 K. IrO2 or IrO3 leaves as fast as its vapour pressure in the model allows at 325 to 600 and 650 °C in rev-vdW-DF2; 500 to 650 °C in r²SCAN+rVV10; 325 to 650 °C in optB88-vdW. That rate is an upper bound, and the pressure can be several powers of ten off, so any etching, onset or end of growth there is unsure. Up to 400 °C the film is etched as IrO3 in only some functionals (400 °C in rev-vdW-DF2; 100 to 400 °C in RPBE), so that may be their error. At 100 °C that gas's vapour pressure is about 1e-16 Pa in rev-vdW-DF2, 1e-25 Pa in r²SCAN+rVV10, 1e-17 Pa in optB88-vdW and 1e3 Pa in RPBE.", "rev-vdW-DF2": 100.0, "r²SCAN+rVV10": 100.0, "optB88-vdW": 100.0, "RPBE": 0.0}, {"member": "HCHO", "note": "The precursor's carbon has no sink in the model's main runs, so any that stays shuts the face, and limits the growth by assumption. A lack of deposition by the precursor alone, or a window's upper end, is therefore no sign that it's stable. In the other limit, if its carbon can also become graphite with no barrier, which may be too easy, the precursor alone first goes on depositing at 475 °C in rev-vdW-DF2. Only bare C atoms and chains become graphite, so any other fragments can jam the face, and delay that by over 100 K.", "rev-vdW-DF2": 0.0, "r²SCAN+rVV10": 0.0, "optB88-vdW": 0.0, "RPBE": 0.0}, {"member": "HCOOH", "note": "The precursor's carbon has no sink in the model's main runs, so any that stays shuts the face, and limits the growth by assumption. A lack of deposition by the precursor alone, or a window's upper end, is therefore no sign that it's stable. In the other limit, if its carbon can also become graphite with no barrier, which may be too easy, the precursor alone first goes on depositing at 475 °C in rev-vdW-DF2. Only bare C atoms and chains become graphite, so any other fragments can jam the face, and delay that by over 100 K. At 500 °C in rev-vdW-DF2 the cycles don't settle, but swing, and their mean is given. Such swings need the model's uniform layer, and may not be real.", "rev-vdW-DF2": 0.0, "r²SCAN+rVV10": 0.0, "optB88-vdW": 0.0, "RPBE": 0.0}, {"member": "HI and then H2", "note": "The precursor's carbon has no sink in the model's main runs, so any that stays shuts the face, and limits the growth by assumption. A lack of deposition by the precursor alone, or a window's upper end, is therefore no sign that it's stable. In the other limit, if its carbon can also become graphite with no barrier, which may be too easy, the precursor alone first goes on depositing at 475 °C in rev-vdW-DF2. Only bare C atoms and chains become graphite, so any other fragments can jam the face, and delay that by over 100 K.", "rev-vdW-DF2": 0.0, "r²SCAN+rVV10": 175.0, "optB88-vdW": 0.0, "RPBE": 0.0}, {"member": "N2H4", "note": "The precursor's carbon has no sink in the model's main runs, so any that stays shuts the face, and limits the growth by assumption. A lack of deposition by the precursor alone, or a window's upper end, is therefore no sign that it's stable. In the other limit, if its carbon can also become graphite with no barrier, which may be too easy, the precursor alone first goes on depositing at 475 °C in rev-vdW-DF2. Only bare C atoms and chains become graphite, so any other fragments can jam the face, and delay that by over 100 K. Near or below the simulated amounts of NH*, DFT's layers rebuild the face or react, so their saturation is unsure, and a real face may go on reacting.", "rev-vdW-DF2": 0.0, "r²SCAN+rVV10": 25.0, "optB88-vdW": 25.0, "RPBE": 0.0}, {"member": "N2O", "note": "With shared crowding, 0 K. At 350 °C rev-vdW-DF2 favours solid C after Ir(CH2CHCHCH2)Cp, by 1.20 eV an atom; and IrO2 after N2O, by 0.17 eV an atom. The model keeps such atoms on top, for another dose to remove, so a real film may be less pure, or that solid. The precursor's carbon has no sink in the model's main runs, so any that stays shuts the face, and limits the growth by assumption. A lack of deposition by the precursor alone, or a window's upper end, is therefore no sign that it's stable. In the other limit, if its carbon can also become graphite with no barrier, which may be too easy, the precursor alone first goes on depositing at 475 °C in rev-vdW-DF2. Only bare C atoms and chains become graphite, so any other fragments can jam the face, and delay that by over 100 K. IrO3 leaves as fast as its vapour pressure in the model allows at 325 to 400 °C in rev-vdW-DF2; 500 to 625 °C in r²SCAN+rVV10; 325 to 475 °C in optB88-vdW. That rate is an upper bound, and the pressure can be several powers of ten off, so any etching, onset or end of growth there is unsure. Up to 400 °C the film is etched as IrO3 in only some functionals (400 °C in rev-vdW-DF2; 350 to 400 °C in RPBE), so that may be their error. At 350 °C that gas's vapour pressure is about 1e-5 Pa in rev-vdW-DF2, 1e-10 Pa in r²SCAN+rVV10, 1e-6 Pa in optB88-vdW and 1e6 Pa in RPBE.", "rev-vdW-DF2": 100.0, "r²SCAN+rVV10": 100.0, "optB88-vdW": 125.0, "RPBE": 0.0}, {"member": "NH3", "note": "The precursor's carbon has no sink in the model's main runs, so any that stays shuts the face, and limits the growth by assumption. A lack of deposition by the precursor alone, or a window's upper end, is therefore no sign that it's stable. In the other limit, if its carbon can also become graphite with no barrier, which may be too easy, the precursor alone first goes on depositing at 475 °C in rev-vdW-DF2. Only bare C atoms and chains become graphite, so any other fragments can jam the face, and delay that by over 100 K.", "rev-vdW-DF2": 0.0, "r²SCAN+rVV10": 0.0, "optB88-vdW": 0.0, "RPBE": 0.0}, {"member": "NH3 and then H2", "note": "The precursor's carbon has no sink in the model's main runs, so any that stays shuts the face, and limits the growth by assumption. A lack of deposition by the precursor alone, or a window's upper end, is therefore no sign that it's stable. In the other limit, if its carbon can also become graphite with no barrier, which may be too easy, the precursor alone first goes on depositing at 475 °C in rev-vdW-DF2. Only bare C atoms and chains become graphite, so any other fragments can jam the face, and delay that by over 100 K.", "rev-vdW-DF2": 0.0, "r²SCAN+rVV10": 175.0, "optB88-vdW": 0.0, "RPBE": 0.0}, {"member": "O2", "note": "With shared crowding, 0 K. At 350 °C rev-vdW-DF2 favours solid C after Ir(CH2CHCHCH2)Cp, by 1.20 eV an atom; and IrO2 after O2, by 0.38 eV an atom. The model keeps such atoms on top, for another dose to remove, so a real film may be less pure, or that solid. The precursor's carbon has no sink in the model's main runs, so any that stays shuts the face, and limits the growth by assumption. A lack of deposition by the precursor alone, or a window's upper end, is therefore no sign that it's stable. In the other limit, if its carbon can also become graphite with no barrier, which may be too easy, the precursor alone first goes on depositing at 475 °C in rev-vdW-DF2. Only bare C atoms and chains become graphite, so any other fragments can jam the face, and delay that by over 100 K. IrO2 or IrO3 leaves as fast as its vapour pressure in the model allows at 325 to 650 °C in rev-vdW-DF2; 500 to 650 °C in r²SCAN+rVV10; 325 to 650 °C in optB88-vdW. That rate is an upper bound, and the pressure can be several powers of ten off, so any etching, onset or end of growth there is unsure. Up to 400 °C the film is etched as IrO3 in only some functionals (400 °C in rev-vdW-DF2; 50 to 400 °C in RPBE), so that may be their error. At 50 °C that gas's vapour pressure is about 1e-21 Pa in rev-vdW-DF2, 1e-30 Pa in r²SCAN+rVV10, 1e-22 Pa in optB88-vdW and 1e2 Pa in RPBE.", "rev-vdW-DF2": 100.0, "r²SCAN+rVV10": 100.0, "optB88-vdW": 100.0, "RPBE": 0.0}, {"member": "O2 and then CH3OH", "note": "With shared crowding, 0 K. At 275 °C rev-vdW-DF2 favours solid C after Ir(CH2CHCHCH2)Cp, by 0.97 eV an atom; and IrO2 after O2, by 0.43 eV an atom; and C after CH3OH, by 0.63 eV an atom. The model keeps such atoms on top, for another dose to remove, so a real film may be less pure, or that solid. The precursor's carbon has no sink in the model's main runs, so any that stays shuts the face, and limits the growth by assumption. A lack of deposition by the precursor alone, or a window's upper end, is therefore no sign that it's stable. In the other limit, if its carbon can also become graphite with no barrier, which may be too easy, the precursor alone first goes on depositing at 475 °C in rev-vdW-DF2. Only bare C atoms and chains become graphite, so any other fragments can jam the face, and delay that by over 100 K. IrO2 or IrO3 leaves as fast as its vapour pressure in the model allows at 325 to 650 °C in rev-vdW-DF2; 500 to 650 °C in r²SCAN+rVV10; 325 to 650 °C in optB88-vdW. That rate is an upper bound, and the pressure can be several powers of ten off, so any etching, onset or end of growth there is unsure. Up to 400 °C the film is etched as IrO3 in only some functionals (350 to 400 °C in rev-vdW-DF2; 375 to 400 °C in optB88-vdW; 50 to 400 °C in RPBE), so that may be their error. At 50 °C that gas's vapour pressure is about 1e-21 Pa in rev-vdW-DF2, 1e-30 Pa in r²SCAN+rVV10, 1e-22 Pa in optB88-vdW and 1e2 Pa in RPBE.", "rev-vdW-DF2": 125.0, "r²SCAN+rVV10": 150.0, "optB88-vdW": 0.0, "RPBE": 0.0}, {"member": "O2 and then H2", "note": "With shared crowding, 0 K. At 300 °C rev-vdW-DF2 favours solid C after Ir(CH2CHCHCH2)Cp, by 0.95 eV an atom; and IrO2 after O2, by 0.42 eV an atom. The model keeps such atoms on top, for another dose to remove, so a real film may be less pure, or that solid. The precursor's carbon has no sink in the model's main runs, so any that stays shuts the face, and limits the growth by assumption. A lack of deposition by the precursor alone, or a window's upper end, is therefore no sign that it's stable. In the other limit, if its carbon can also become graphite with no barrier, which may be too easy, the precursor alone first goes on depositing at 475 °C in rev-vdW-DF2. Only bare C atoms and chains become graphite, so any other fragments can jam the face, and delay that by over 100 K. IrO2 or IrO3 leaves as fast as its vapour pressure in the model allows at 325 to 650 °C in rev-vdW-DF2; 500 to 650 °C in r²SCAN+rVV10; 325 to 650 °C in optB88-vdW. That rate is an upper bound, and the pressure can be several powers of ten off, so any etching, onset or end of growth there is unsure. Up to 400 °C the film is etched as IrO3 in only some functionals (400 °C in rev-vdW-DF2; 400 °C in optB88-vdW; 50 to 400 °C in RPBE), so that may be their error. At 50 °C that gas's vapour pressure is about 1e-21 Pa in rev-vdW-DF2, 1e-30 Pa in r²SCAN+rVV10, 1e-22 Pa in optB88-vdW and 1e2 Pa in RPBE.", "rev-vdW-DF2": 150.0, "r²SCAN+rVV10": 275.0, "optB88-vdW": 150.0, "RPBE": 0.0}, {"member": "O2 and then NH3", "note": "With shared crowding, 0 K. At 300 °C rev-vdW-DF2 favours solid C after Ir(CH2CHCHCH2)Cp, by 0.95 eV an atom; and IrO2 after O2, by 0.42 eV an atom. The model keeps such atoms on top, for another dose to remove, so a real film may be less pure, or that solid. The precursor's carbon has no sink in the model's main runs, so any that stays shuts the face, and limits the growth by assumption. A lack of deposition by the precursor alone, or a window's upper end, is therefore no sign that it's stable. In the other limit, if its carbon can also become graphite with no barrier, which may be too easy, the precursor alone first goes on depositing at 475 °C in rev-vdW-DF2. Only bare C atoms and chains become graphite, so any other fragments can jam the face, and delay that by over 100 K. IrO2 or IrO3 leaves as fast as its vapour pressure in the model allows at 325 to 650 °C in rev-vdW-DF2; 500 to 650 °C in r²SCAN+rVV10; 325 to 650 °C in optB88-vdW. That rate is an upper bound, and the pressure can be several powers of ten off, so any etching, onset or end of growth there is unsure. Up to 400 °C the film is etched as IrO3 in only some functionals (400 °C in rev-vdW-DF2; 400 °C in optB88-vdW; 50 to 400 °C in RPBE), so that may be their error. At 50 °C that gas's vapour pressure is about 1e-21 Pa in rev-vdW-DF2, 1e-30 Pa in r²SCAN+rVV10, 1e-22 Pa in optB88-vdW and 1e2 Pa in RPBE.", "rev-vdW-DF2": 150.0, "r²SCAN+rVV10": 125.0, "optB88-vdW": 125.0, "RPBE": 0.0}, {"member": "O3", "note": "With shared crowding, 0 K. At 350 °C rev-vdW-DF2 favours solid C after Ir(CH2CHCHCH2)Cp, by 1.20 eV an atom; and IrO2 after O3, by 0.95 eV an atom. The model keeps such atoms on top, for another dose to remove, so a real film may be less pure, or that solid. The precursor's carbon has no sink in the model's main runs, so any that stays shuts the face, and limits the growth by assumption. A lack of deposition by the precursor alone, or a window's upper end, is therefore no sign that it's stable. In the other limit, if its carbon can also become graphite with no barrier, which may be too easy, the precursor alone first goes on depositing at 475 °C in rev-vdW-DF2. Only bare C atoms and chains become graphite, so any other fragments can jam the face, and delay that by over 100 K. IrO2 or IrO3 leaves as fast as its vapour pressure in the model allows at 325 to 350 and 425 to 650 °C in rev-vdW-DF2; 500 to 650 °C in r²SCAN+rVV10; 325 to 650 °C in optB88-vdW. That rate is an upper bound, and the pressure can be several powers of ten off, so any etching, onset or end of growth there is unsure. Up to 400 °C the film is etched as IrO3 in only some functionals (50 to 400 °C in RPBE), so that may be their error. At 50 °C that gas's vapour pressure is about 1e-21 Pa in rev-vdW-DF2, 1e-30 Pa in r²SCAN+rVV10, 1e-22 Pa in optB88-vdW and 1e2 Pa in RPBE. Near or below the simulated amounts of O*, DFT's layers rebuild the face or react, so their saturation is unsure, and a real face may go on reacting.", "rev-vdW-DF2": 125.0, "r²SCAN+rVV10": 100.0, "optB88-vdW": 100.0, "RPBE": 0.0}, {"member": "O3 and then H2", "note": "With shared crowding, 75 K. At 275 °C rev-vdW-DF2 favours solid C after Ir(CH2CHCHCH2)Cp, by 0.97 eV an atom; and IrO2 after O3, by 1.02 eV an atom. The model keeps such atoms on top, for another dose to remove, so a real film may be less pure, or that solid. The precursor's carbon has no sink in the model's main runs, so any that stays shuts the face, and limits the growth by assumption. A lack of deposition by the precursor alone, or a window's upper end, is therefore no sign that it's stable. In the other limit, if its carbon can also become graphite with no barrier, which may be too easy, the precursor alone first goes on depositing at 475 °C in rev-vdW-DF2. Only bare C atoms and chains become graphite, so any other fragments can jam the face, and delay that by over 100 K. IrO2 or IrO3 leaves as fast as its vapour pressure in the model allows at 325 to 350 and 425 to 650 °C in rev-vdW-DF2; 500 to 650 °C in r²SCAN+rVV10; 325 to 650 °C in optB88-vdW. That rate is an upper bound, and the pressure can be several powers of ten off, so any etching, onset or end of growth there is unsure. At 50 and 150 °C in r²SCAN+rVV10 the cycles don't settle, but swing, and their mean is given. Such swings need the model's uniform layer, and may not be real. Up to 400 °C the film is etched as IrO3 in only some functionals (400 °C in optB88-vdW; 50 to 400 °C in RPBE), so that may be their error. At 50 °C that gas's vapour pressure is about 1e-21 Pa in rev-vdW-DF2, 1e-30 Pa in r²SCAN+rVV10, 1e-22 Pa in optB88-vdW and 1e2 Pa in RPBE.", "rev-vdW-DF2": 225.0, "r²SCAN+rVV10": 275.0, "optB88-vdW": 175.0, "RPBE": 0.0}, {"member": "chd", "note": "With shared crowding, 125 K. The precursor's carbon has no sink in the model's main runs, so any that stays shuts the face, and limits the growth by assumption. A lack of deposition by the precursor alone, or a window's upper end, is therefore no sign that it's stable. In the other limit, if its carbon can also become graphite with no barrier, which may be too easy, the precursor alone first goes on depositing at 475 °C in rev-vdW-DF2. Only bare C atoms and chains become graphite, so any other fragments can jam the face, and delay that by over 100 K. ", "rev-vdW-DF2": 0.0, "r²SCAN+rVV10": 50.0, "optB88-vdW": 0.0, "RPBE": 0.0}], "agreement": {"margin": 25.0, "all methods but RPBE": {"on_each_member's_sign": {"agree": 7, "disagree": 0, "too_close_to_tell": 16}, "on_each_pair's_order": {"agree": 93, "disagree": 24, "too_close_to_tell": 136}}, "all methods": {"on_each_member's_sign": {"agree": 0, "disagree": 0, "too_close_to_tell": 23}, "on_each_pair's_order": {"agree": 0, "disagree": 24, "too_close_to_tell": 229}}, "r²SCAN+rVV10 against rev-vdW-DF2": {"on_each_member's_sign": {"agree": 8, "disagree": 0, "too_close_to_tell": 15}, "on_each_pair's_order": {"agree": 105, "disagree": 20, "too_close_to_tell": 128}, "mean_difference": 40.2, "mean_absolute_difference_as_percent_of_the_mean_size": 93.2, "mean_absolute_difference_in_changes_between_members_as_percent_of_their_mean_size": 100.0}, "optB88-vdW against rev-vdW-DF2": {"on_each_member's_sign": {"agree": 7, "disagree": 0, "too_close_to_tell": 16}, "on_each_pair's_order": {"agree": 113, "disagree": 0, "too_close_to_tell": 140}, "mean_difference": -7.61, "mean_absolute_difference_as_percent_of_the_mean_size": 25.0, "mean_absolute_difference_in_changes_between_members_as_percent_of_their_mean_size": 32.2}, "RPBE against rev-vdW-DF2": {"on_each_member's_sign": {"agree": 0, "disagree": 0, "too_close_to_tell": 23}, "on_each_pair's_order": {"agree": 0, "disagree": 0, "too_close_to_tell": 253}, "mean_difference": -47.8, "mean_absolute_difference_as_percent_of_the_mean_size": 100.0, "mean_absolute_difference_in_changes_between_members_as_percent_of_their_mean_size": 100.0}}}]}